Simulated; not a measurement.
{"formula": "Ba4Ga2Te2S5", "space_group": "P4/mbm", "property": "band gap", "method": {"name": "HSE06, without phonons or spin–orbit coupling, but for the values that name the coupling", "program": "dft", "known_error": "In our tests on 150 semiconductors to which it gave 1 to 4 eV, HSE06 missed the measured gap by 0.3 eV on average, and was up to about 1 eV too narrow in ionic ones."}, "notes": ["HSE06's band edges were sought on its k-mesh, at points where the ground state's bands lie at or near their edges, and where its own levels pointed to a narrower gap. So a place that symmetry doesn't fix is usually taken from those bands, and is only rough.", "The change that spin–orbit coupling makes to the gap is from HSE06 made self-consistent with it.", "In our tests on 16 gaps under 4 eV, HSE06 with the coupling was 0.2 eV narrower than measured on average, and it can be 1 eV narrower in an ionic crystal.", "Coordinates of k are in the reciprocal axes of the conventional cell."], "structure": {"cell": {"a": 8.311, "c": 10.62}, "sites": [["Ba", "4e", 0, 0, 0.2918], ["Ba", "4g", 0.1596, 0.6596, 0], ["Ga", "4f", 0, 0.5, 0.3371], ["Te", "4h", 0.1717, 0.6717, 0.5], ["S", "2a", 0, 0, 0], ["S", "8k", 0.35, 0.85, 0.2037]], "relaxed_in": "r²SCAN+rVV10", "starting_structure": "a guess, made by putting other elements into another crystal's structure, and relaxing or resizing it with learned potentials"}, "values": {"band_gap_eV": 2.92, "gap_type": "indirect, but nearly direct", "valence_top_at": "near k = (0.11, 0.11, 0)", "conduction_bottom_at": "Γ", "least_direct_gap_eV": 2.94, "least_direct_gap_at": "Γ", "band_gap_with_spin_orbit_eV": 2.74, "gap_type_with_spin_orbit": "direct, or nearly so", "least_direct_gap_with_spin_orbit_eV": 2.74}, "ground_state": {"method": "r²SCAN+rVV10", "program": "dft", "energy_above_hull_meV_per_atom": 0, "band_gap_eV": 2.39, "band_gap_with_spin_orbit_eV": 2.24, "magnetic_order": "none"}, "notes_on_the_results": {"notes": ["At their nearest, the two edges' k-points lie 0.12 Å⁻¹ apart."]}, "run_times": {"this_property": ["HSE06 single point with band energies (26 atoms, 3×3×3 k-mesh, bands at 7 k-points): 57 s on 32 vCPUs (AMD EPYC).", "HSE06 single point with band energies (26 atoms, 8 k-points, bands at 1 k-point): 44 s on 16 vCPUs (AMD EPYC).", "HSE06+SOC single point with band energies (26 atoms, 8 k-points, bands at 1 k-point): 3.1 min on 32 vCPUs (AMD EPYC).", "Together these used 2.4 vCPU-hours."]}}